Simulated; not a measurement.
{"series": "Adsorption of HF on TiN(111), beyond DFT", "what_changes": "how the surface is ended", "about": "These values are gathered from the members' own records, and the series may have further members that aren't given here. A pair of members is compared in the methods that have both. The methods disagree on it if two put it in opposite orders, each by more than any stated margin, and it's otherwise too close to tell if one is within that margin. Signs are counted likewise. A percentage is null where the mean size is within the margin. Agreement between methods doesn't show that they're right.", "quantities": [{"quantity": "adsorption energy, in eV", "methods_and_checks": ["Plane-wave PAW DFT, with one adsorbate in a periodic slab's cell. A learned potential proposed the poses, r²SCAN+rVV10 relaxed the best, and the other functionals took its lowest structure, which they relaxed again on metals and left as it was elsewhere, so another form may be lower in them. Each value is for the lowest structure found in which the adsorbate stays whole, counted from the clean slab and the free adsorbate, and is negative for binding. A member that reacted in every start, or in effect in its lowest structure, is missing. Reactions weren't searched for and no barrier was calculated, so a member with no remark on a lower product may be only metastable too. Members can also differ in their cell, as each one's coverage shows, and unlike surfaces in their slab's thickness and in how fully they're ended. The methods beyond DFT are single points on r²SCAN+rVV10's structures. The RPA takes the whole slab and PBEsol's orbitals, and rSE adds renormalised single excitations. A CCSD(T)-corrected value is RPA+rSE's on the slab, or failing that r²SCAN+rVV10's, plus CCSD(T)'s difference from it on a capped cluster."], "members": [{"member": "TiN(111), with a full layer of NH in the places of the next N", "note": "1.1 per nm²; hydrogen-bonded; in r²SCAN+rVV10 its class is unchecked against measurements; in RPA its class is unchecked against measurements", "RPA": -0.33, "r²SCAN+rVV10": -0.5, "rev-vdW-DF2": -0.42, "vdW-DF2": -0.33}, {"member": "TiN(111), with a full layer of O in the places of the next N", "note": "1.1 per nm²; hydrogen-bonded; in r²SCAN+rVV10 its class is unchecked against measurements; in RPA its class is unchecked against measurements", "RPA": -0.13, "r²SCAN+rVV10": -0.22, "rev-vdW-DF2": -0.19, "vdW-DF2": -0.24}, {"member": "TiN(111), with a full layer of O in the places of the next N, and H on one O in three", "note": "1.1 per nm²; hydrogen-bonded; in r²SCAN+rVV10 its class is unchecked against measurements; in RPA its class is unchecked against measurements", "RPA": -0.5, "r²SCAN+rVV10": -0.68, "rev-vdW-DF2": -0.62, "vdW-DF2": -0.56}], "agreement": {"margin": 0.05, "all methods": {"on_each_member's_sign": {"agree": 3, "disagree": 0}, "on_each_pair's_order": {"agree": 3, "disagree": 0}}, "r²SCAN+rVV10 against RPA": {"on_each_member's_sign": {"agree": 3, "disagree": 0}, "on_each_pair's_order": {"agree": 3, "disagree": 0}, "mean_difference": -0.147, "mean_absolute_difference_as_percent_of_the_mean_size": 45.8, "mean_absolute_difference_in_changes_between_members_as_percent_of_their_mean_size": 24.3}, "rev-vdW-DF2 against RPA": {"on_each_member's_sign": {"agree": 3, "disagree": 0}, "on_each_pair's_order": {"agree": 3, "disagree": 0}, "mean_difference": -0.09, "mean_absolute_difference_as_percent_of_the_mean_size": 28.1, "mean_absolute_difference_in_changes_between_members_as_percent_of_their_mean_size": 16.2}, "vdW-DF2 against RPA": {"on_each_member's_sign": {"agree": 3, "disagree": 0}, "on_each_pair's_order": {"agree": 3, "disagree": 0}, "mean_difference": -0.0567, "mean_absolute_difference_as_percent_of_the_mean_size": 17.7, "mean_absolute_difference_in_changes_between_members_as_percent_of_their_mean_size": 29.7}}}]}